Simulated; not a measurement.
{"series": "The wires of TaSi2 (C40) along [0001]", "what_changes": "the diameter, and with it the cross-section's shape and any surplus element", "about": "These values are gathered from the members' own records, and the series may have further members that aren't given here. A pair of members is compared in the methods that have both. The methods disagree on it if two put it in opposite orders, each by more than any stated margin, and it's otherwise too close to tell if one is within that margin. Signs are counted likewise. A percentage is null where the mean size is within the margin. Agreement between methods doesn't show that they're right.", "quantities": [{"quantity": "the ballistic conductance per area along [0001], in 1/(fΩ m²)", "methods_and_checks": [{"for": ["0.47 nm, of Ta3Si5", "0.65 nm, of Ta5Si10", "1.00 nm, of Ta12Si24"], "about": "Plane-wave DFT in VASP, for perfect, free-standing cuts through the crystal, relaxed in r²SCAN in their shortest repeat, and scaled to each other method's lattice. PBEsol+SOC has spin–orbit coupling. Sizes are nominal. The ballistic conductance counts the open channels at 300 K, and isn't a resistivity. It hasn't been checked against measurements."}, {"for": ["0.87 nm, of Ta9Si18"], "about": "Plane-wave DFT in VASP, for perfect, free-standing cuts through the crystal, relaxed in r²SCAN in their shortest repeat, and scaled to each other method's lattice. Sizes are nominal. The ballistic conductance counts the open channels at 300 K, and isn't a resistivity. It hasn't been checked against measurements."}], "members": [{"member": "0.47 nm, of Ta3Si5", "note": "In r²SCAN, RPBE and PBEsol+SOC the conductance changes by over half within 0.1 eV of the chemical potential, so a small error in the levels would move it much. In r²SCAN two starts ended in different states of the spins. ", "r²SCAN": 0.804, "PBEsol": 0.877, "RPBE": 0.823, "PBEsol+SOC": 0.85}, {"member": "0.65 nm, of Ta5Si10", "note": "An atom moved by 1.3 Å from the ideal cut, so this has partly rebuilt itself, and may no longer have the named faces or the crystal's packing.", "r²SCAN": 0.469, "PBEsol": 0.472, "RPBE": 0.46, "PBEsol+SOC": 0.475}, {"member": "0.87 nm, of Ta9Si18", "note": "An atom moved by 1.2 Å from the ideal cut, so this has partly rebuilt itself, and may no longer have the named faces or the crystal's packing. It has moments in r²SCAN, unlike the bulk in these runs. r²SCAN tends to overestimate a metal's moments, so they may be too large or spurious.", "r²SCAN": 0.201, "PBEsol": 0.241, "RPBE": 0.221}, {"member": "1.00 nm, of Ta12Si24", "note": "An atom moved by 1.4 Å from the ideal cut, so this has partly rebuilt itself, and may no longer have the named faces or the crystal's packing.", "r²SCAN": 0.185, "PBEsol": 0.176, "RPBE": 0.175, "PBEsol+SOC": 0.187}], "agreement": {"margin": 0.01, "all methods": {"on_each_member's_sign": {"agree": 4, "disagree": 0}, "on_each_pair's_order": {"agree": 6, "disagree": 0}}, "PBEsol against r²SCAN": {"on_each_member's_sign": {"agree": 4, "disagree": 0}, "on_each_pair's_order": {"agree": 6, "disagree": 0}, "mean_difference": 0.0267, "mean_absolute_difference_as_percent_of_the_mean_size": 7.5, "mean_absolute_difference_in_changes_between_members_as_percent_of_their_mean_size": 13.3}, "RPBE against r²SCAN": {"on_each_member's_sign": {"agree": 4, "disagree": 0}, "on_each_pair's_order": {"agree": 6, "disagree": 0}, "mean_difference": 0.005, "mean_absolute_difference_as_percent_of_the_mean_size": 3.5, "mean_absolute_difference_in_changes_between_members_as_percent_of_their_mean_size": 5.6}, "PBEsol+SOC against r²SCAN": {"on_each_member's_sign": {"agree": 3, "disagree": 0}, "on_each_pair's_order": {"agree": 3, "disagree": 0}, "mean_difference": 0.018, "mean_absolute_difference_as_percent_of_the_mean_size": 3.7, "mean_absolute_difference_in_changes_between_members_as_percent_of_their_mean_size": 7.1}}}, {"quantity": "the excess energy over the bulk and any surplus element, for the nominal surface, in J/m²", "methods_and_checks": [{"for": ["0.47 nm, of Ta3Si5", "0.65 nm, of Ta5Si10", "1.00 nm, of Ta12Si24"], "about": "Plane-wave DFT in VASP, for perfect, free-standing cuts through the crystal, relaxed in r²SCAN in their shortest repeat, and scaled to each other method's lattice. PBEsol+SOC has spin–orbit coupling. Sizes are nominal. The ballistic conductance counts the open channels at 300 K, and isn't a resistivity. It hasn't been checked against measurements."}, {"for": ["0.87 nm, of Ta9Si18"], "about": "Plane-wave DFT in VASP, for perfect, free-standing cuts through the crystal, relaxed in r²SCAN in their shortest repeat, and scaled to each other method's lattice. Sizes are nominal. The ballistic conductance counts the open channels at 300 K, and isn't a resistivity. It hasn't been checked against measurements."}], "members": [{"member": "0.47 nm, of Ta3Si5", "note": "In r²SCAN, RPBE and PBEsol+SOC the conductance changes by over half within 0.1 eV of the chemical potential, so a small error in the levels would move it much. In r²SCAN two starts ended in different states of the spins. ", "r²SCAN": 2.31, "PBEsol": 2.5, "RPBE": 2.0}, {"member": "0.65 nm, of Ta5Si10", "note": "An atom moved by 1.3 Å from the ideal cut, so this has partly rebuilt itself, and may no longer have the named faces or the crystal's packing.", "r²SCAN": 1.95, "PBEsol": 2.18, "RPBE": 1.69}, {"member": "0.87 nm, of Ta9Si18", "note": "An atom moved by 1.2 Å from the ideal cut, so this has partly rebuilt itself, and may no longer have the named faces or the crystal's packing. It has moments in r²SCAN, unlike the bulk in these runs. r²SCAN tends to overestimate a metal's moments, so they may be too large or spurious.", "r²SCAN": 2.28, "PBEsol": 2.5, "RPBE": 2.0}, {"member": "1.00 nm, of Ta12Si24", "note": "An atom moved by 1.4 Å from the ideal cut, so this has partly rebuilt itself, and may no longer have the named faces or the crystal's packing.", "r²SCAN": 2.19, "PBEsol": 2.44, "RPBE": 1.92}], "agreement": {"margin": 0.03, "all methods": {"on_each_member's_sign": {"agree": 4, "disagree": 0}, "on_each_pair's_order": {"agree": 5, "disagree": 0, "too_close_to_tell": 1}}, "PBEsol against r²SCAN": {"on_each_member's_sign": {"agree": 4, "disagree": 0}, "on_each_pair's_order": {"agree": 5, "disagree": 0, "too_close_to_tell": 1}, "mean_difference": 0.223, "mean_absolute_difference_as_percent_of_the_mean_size": 10.2, "mean_absolute_difference_in_changes_between_members_as_percent_of_their_mean_size": 16.2}, "RPBE against r²SCAN": {"on_each_member's_sign": {"agree": 4, "disagree": 0}, "on_each_pair's_order": {"agree": 5, "disagree": 0, "too_close_to_tell": 1}, "mean_difference": -0.28, "mean_absolute_difference_as_percent_of_the_mean_size": 12.8, "mean_absolute_difference_in_changes_between_members_as_percent_of_their_mean_size": 13.7}}}]}